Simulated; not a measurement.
{"material": "C2/m Ni₃Sn₄(001) on F-43m BAs(110)", "family": "metals on semiconductors and insulators", "design": {"substrate": "BAs", "film": "Ni3Sn4", "fit": 1}, "method": "One abrupt interface between two stoichiometric slabs in vacuum, at 0 K, with the film strained to the substrate. Indices are on the axes of each space group's standard setting. Each crystal was relaxed beforehand in r²SCAN+rVV10 in VASP. The learned potential PET-MAD ranked its faces and endings, and with D3 chose the arrangement, and but for magnetic metals and some other magnets set the film's thinning and inner displacements and each slab's far face, which DFT holds as they are. r²SCAN+rVV10 in our DFT code (PAW, 480 eV, dipole correction) relaxed up to 6 Å on each side of the interface, and the same atoms of each slab alone, for up to three pairs of endings. The values are those of the pair with the highest work of separation less the cost of its two cuts, which is the potential's less what the bare slabs gain in DFT. Band edges are those of the unstrained bulk crystals in HSE06, plus any spin–orbit shift from r²SCAN in VASP, lined up by the atoms' potentials in each slab's middle, and followed to the interface along any field there.", "check_against_measurements": {"summary": "The barriers were compared with published measurements on 249 pairs, whatever face was measured and with a pair's two barriers related by its measured gap, and were 0.45 eV off for electrons and 0.53 for holes (root mean square), with the largest misses on wide gaps. Their differences between two substrates under one metal beat predicting none, though for electrons only narrowly without the gaps of over 5 eV, but those between two metals on one substrate didn't: they were 0.44 eV off against 0.38, though 70% of those measured at 0.2 eV or more had the right sign. The works were compared with those of 62 pairs, mostly from liquid drops on ceramics or glass and then raised by 28% (the median by which the solid metals' calculated surface energies exceed their liquids' measured surface tensions), and were 0.76 J/m² too high on average, most of all on nitrides, SiC and diamond, and their differences were worse than predicting none (1.04 against 0.54 J/m²). The dipole is unchecked. Where two metals' barriers were calculated to differ by 0.65 eV or more, the measured difference was typically a third of that, so a ranking of metals is the calculation's, and may not hold in real contacts. The 25 electron barriers that were calculated at 0.6 eV or less, with 1.5 eV or more for holes, were 0.5 eV too low on average. About a fifth of the library was added after this comparison: most of its magnets, ordered alloys and semimetals, every crystal of over 24 atoms, and those with Pr, Nd or a noble gas. Eleven electron barriers with those metals, seven of them Cr's, were then 0.77 eV off, or 0.43 without Cr on BN, which was 2.2 eV too low. Three more were stopped unfinished.", "properties": {"electron barrier": {"bar": "missed, with an error in a change of substrate of 0.63 eV, against a bar of 0.40 and 1.31 for predicting no change", "least_change_taken_as_resolved": "0.65 eV"}, "hole barrier": {"bar": "missed, with an error in a change of substrate of 0.80 eV, against a bar of 0.40 and 1.71 for predicting no change", "least_change_taken_as_resolved": "0.8 eV"}}, "failed": {"a barrier's change between two metals on one substrate": "an error of 0.44 eV, against a bar of 0.40 and 0.38 for predicting no change", "work of separation": "an error in a change of 1.04 J/m², against a bar of 0.45 and 0.54 for predicting no change"}}, "known_limit": "Against measurements of liquid metals on crystals with a gap, this method's works of separation did worse than predicting no change. They are those of ideal, clean faces, and can be many times the measured ones, above all on diamond, SiC and nitrides. Our DFT code often warns that a k-mesh, which is shifted off Γ, lacks the crystal's symmetry. For 107 bulk crystals with that warning, the HSE06 gaps were within 0.1 eV of VASP's. Its effect on the slabs is untested.", "warnings": ["Nothing tests how far the two crystals would react in time, or whether this interface could be grown. Other faces, endings or oxygen contents can give very different values."], "caution": "Some of these results are doubtful; see the notes after them.", "substrate": {"formula": "BAs", "space_group": "F-43m", "lattice_lengths_A": [4.78, 4.78, 4.78], "face": "(110)", "cells_in_the_ending": 1, "outer_planes_before_relaxing": "BAs, BAs at 1.7 Å", "on_the_relaxed_bare_face": "each element's outermost atom lies at a depth of 0.0 Å for As and 0.5 Å for B", "hse06_gap_eV": 1.75, "r2scan_rvv10_gap_without_spin_orbit_coupling_eV": 1.34, "spin_orbit_coupling_included": true, "bare_ionisation_energy_eV": 5.45, "bare_electron_affinity_eV": 3.69}, "film": {"formula": "Ni3Sn4", "space_group": "C2/m", "lattice_lengths_A": [12.135, 4.041, 5.201], "face": "(001)", "cells_in_the_ending": 1, "outer_planes_before_relaxing": "NiSn, Sn at 0.7 Å, Ni at 1.7 Å, Sn at 2.6 Å", "on_the_relaxed_bare_face": "each element's outermost atom lies at a depth of 0.0 Å for Sn and 0.1 Å for Ni", "note": "The lattice lengths are the unstrained crystal's, and the bare levels the strained film's.", "bare_work_function_eV": 4.41}, "fit": "4 cells of Ni₃Sn₄(001) on 6 of BAs(110), with [010] along [1-1-1], in 97.0 Å² and 252 atoms; the film is strained by +2.5% and −3.5% in the plane and +0.4% along its normal", "values": {"electron_barrier_eV": 1.36, "hole_barrier_eV": 0.39, "work_of_separation_J_per_m2": 1.36, "shortest_distance_across_A": 2.08, "interface_dipole_eV": -0.64}, "standard_errors": {}, "definitions": {"electron_barrier_eV": "The substrate's conduction edge less the Fermi level.", "hole_barrier_eV": "The Fermi level less the substrate's valence edge.", "work_of_separation_J_per_m2": "The energy to part the interface into two relaxed slabs, with the film still strained.", "shortest_distance_across_A": "The shortest distance between an atom of the substrate and one of the film.", "interface_dipole_eV": "How far joining raises the film's levels against the substrate's, from where a common vacuum level puts them."}, "search": ["the learned potential PET-MAD, with D3's dispersion, relaxed 32 placings, and has a work of separation of 1.55 J/m² for this one", "BAs ends, before relaxing and in one cell of its face, in BAs, BAs at 1.7 Å", "Ni₃Sn₄ ends, before relaxing and in one cell of its face, in NiSn, Sn at 0.7 Å, Ni at 1.7 Å, Sn at 2.6 Å"], "other_endings": [], "bonding": "shortest distance across 2.08 Å (Ni–B, the film's atom first); contacts within 1.17 times their covalent radii and 0.7 Å of both atoms' shortest: Ni–B 3.1 per nm² at 2.08–2.20 Å, Ni–As 4.1 per nm² at 2.35–2.52 Å, Sn–B 3.1 per nm² at 2.36–2.41 Å, Sn–As 6.2 per nm² at 2.64–2.96 Å", "structure": {"cell_A": [[6.761, 4.78, 0.0], [-6.761, 9.561, 0.0], [0.0, 0.0, 50.4]], "symbols": "B As B As B As B As B As B As B As B As B As B As B As B As B As B As B As B As B As B As B As B As B As B As B As B As B As B As B As B As B As B As B As B As B As B As B As B As B As B As B As B As B As B As B As B As B As B As B As B As B As B As B As B As B As B As B As B As B As B As B As B As B As B As B As B As B As B As B As B As B As B As B As B As B As B As B As B As B As B As B As B As B As B As B As B As Ni Sn Sn Ni Sn Sn Ni Ni Sn Sn Ni Sn Sn Ni Ni Sn Sn Ni Sn Sn Ni Ni Sn Sn Ni Sn Sn Ni Ni Sn Sn Ni Sn Sn Ni Ni Sn Sn Ni Sn Sn Ni Ni Sn Sn Ni Sn Sn Ni Ni Sn Sn Ni Sn Sn Ni Ni Sn Sn Ni Sn Sn Ni Ni Sn Sn Ni Sn Sn Ni Ni Sn Sn Ni Sn Sn Ni Ni Sn Sn Ni Sn Sn Ni", "substrate_atoms": 168, "positions_from_the_learned_potential_A": [[-1.69, 6.9, 7.08], [-3.38, 5.9, 6.55], [-3.38, 9.56, 8.37], [-1.69, 8.39, 8.39], [-1.69, 7.16, 10.09], [-3.38, 5.97, 10.08], [-3.38, 4.78, 11.77], [-1.69, 8.37, 11.77], [-1.69, 7.17, 13.46], [-3.38, 5.98, 13.46], [-3.38, 4.78, 15.15], [-1.69, 8.37, 15.15], [-1.69, 7.17, 16.84], [-3.38, 5.98, 16.84], [-3.38, 9.56, 18.53], [-1.69, 8.37, 18.53], [-1.69, 7.17, 20.22], [-3.38, 5.98, 20.22], [-3.38, 4.78, 21.91], [-1.69, 8.37, 21.91], [-1.69, 7.17, 23.6], [-3.38, 5.98, 23.6], [-3.38, 4.79, 25.3], [-1.7, 8.36, 25.29], [-1.71, 7.13, 26.96], [-3.42, 5.96, 27.05], [3.39, 9.38, 28.62], [-1.79, 8.35, 28.65], [-1.69, 11.68, 7.08], [-3.38, 10.68, 6.55], [3.38, 4.78, 8.37], [5.07, 3.61, 8.39], [-1.69, 11.94, 10.09], [-3.38, 10.75, 10.08], [-3.38, 9.56, 11.77], [-1.69, 13.15, 11.77], [-1.69, 11.95, 13.46], [-3.38, 10.76, 13.46], [-3.38, 9.56, 15.15], [5.07, 3.59, 15.15], [-1.69, 11.95, 16.84], [-3.38, 10.76, 16.84], [3.38, 4.78, 18.53], [5.07, 3.59, 18.53], [-1.69, 11.95, 20.22], [-3.38, 10.76, 20.22], [-3.38, 9.56, 21.91], [5.07, 3.59, 21.91], [-1.69, 11.95, 23.6], [-3.38, 10.76, 23.6], [-3.38, 9.56, 25.29], [-1.69, 13.15, 25.28], [-1.7, 11.95, 26.97], [-3.38, 10.78, 26.97], [-3.46, 9.53, 28.55], [5.08, 3.68, 28.57], [1.69, 2.12, 7.08], [-0.0, 1.12, 6.55], [-0.0, 4.78, 8.37], [1.69, 3.61, 8.39], [1.69, 2.38, 10.09], [0.0, 1.19, 10.08], [0.0, 0.0, 11.77], [1.69, 3.59, 11.77], [1.69, 2.39, 13.46], [0.0, 1.2, 13.46], [0.0, 0.0, 15.15], [1.69, 3.59, 15.15], [1.69, 2.39, 16.84], [0.0, 1.2, 16.84], [-0.0, 4.78, 18.53], [1.69, 3.59, 18.53], [1.69, 2.39, 20.22], [0.0, 1.2, 20.22], [0.0, 0.0, 21.91], [1.69, 3.59, 21.91], [1.69, 2.39, 23.6], [-0.0, 1.2, 23.6], [-6.74, 9.54, 25.26], [1.7, 3.6, 25.28], [1.7, 2.38, 26.94], [0.04, 1.2, 26.91], [-0.01, 0.04, 28.53], [1.75, 3.61, 28.59], [1.69, 6.9, 7.08], [-0.0, 5.9, 6.55], [-0.0, 9.56, 8.37], [1.69, 8.39, 8.39], [1.69, 7.16, 10.09], [0.0, 5.97, 10.08], [0.0, 4.78, 11.77], [1.69, 8.37, 11.77], [1.69, 7.17, 13.46], [0.0, 5.98, 13.46], [0.0, 4.78, 15.15], [1.69, 8.37, 15.15], [1.69, 7.17, 16.84], [0.0, 5.98, 16.84], [0.0, 9.56, 18.53], [1.69, 8.37, 18.53], [1.69, 7.17, 20.22], [0.0, 5.98, 20.22], [0.0, 4.78, 21.91], [1.69, 8.37, 21.91], [1.69, 7.17, 23.6], [-0.0, 5.98, 23.6], [0.0, 4.78, 25.27], [1.69, 8.39, 25.26], [1.7, 7.18, 26.89], [0.02, 6.03, 26.93], [0.08, 4.78, 28.49], [1.61, 8.29, 28.59], [1.69, 11.68, 7.08], [-0.0, 10.68, 6.55], [-0.0, 14.34, 8.37], [-5.07, 8.39, 8.39], [1.69, 11.94, 10.09], [0.0, 10.75, 10.08], [0.0, 9.56, 11.77], [-5.07, 8.37, 11.77], [-5.07, 7.17, 13.46], [0.0, 10.76, 13.46], [0.0, 9.56, 15.15], [-5.07, 8.37, 15.15], [1.69, 11.95, 16.84], [-0.0, 10.76, 16.84], [-0.0, 14.34, 18.53], [-5.07, 8.37, 18.53], [-5.07, 7.17, 20.22], [-0.0, 10.76, 20.22], [0.0, 9.56, 21.91], [-5.07, 8.37, 21.91], [-5.07, 7.17, 23.6], [-0.0, 10.76, 23.6], [-0.01, 9.56, 25.31], [-5.06, 8.34, 25.29], [1.66, 11.91, 26.98], [-0.03, 10.75, 27.03], [-0.09, 9.51, 28.69], [-5.14, 8.32, 28.65], [5.07, 6.9, 7.08], [3.38, 5.9, 6.55], [3.38, 9.56, 8.37], [-1.69, 3.61, 8.39], [5.07, 7.16, 10.09], [3.38, 5.97, 10.08], [3.38, 4.78, 11.77], [-1.69, 3.59, 11.77], [-1.69, 2.39, 13.46], [3.38, 5.98, 13.46], [3.38, 4.78, 15.15], [-1.69, 3.59, 15.15], [5.07, 7.17, 16.84], [3.38, 5.98, 16.84], [3.38, 9.56, 18.53], [-1.69, 3.59, 18.53], [-1.69, 2.39, 20.22], [3.38, 5.98, 20.22], [3.38, 4.78, 21.91], [-1.69, 3.59, 21.91], [5.07, 7.17, 23.6], [3.38, 5.98, 23.6], [3.39, 4.78, 25.3], [-1.69, 3.6, 25.26], [5.11, 7.09, 26.86], [3.38, 5.99, 27.0], [3.42, 4.91, 28.8], [-1.59, 3.61, 28.38], [2.82, 7.33, 43.75], [2.05, 4.84, 43.85], [5.32, 3.79, 43.39], [4.01, 5.64, 42.31], [2.67, 7.54, 41.29], [2.54, 4.14, 40.79], [5.18, 4.0, 40.61], [-3.06, 12.07, 38.97], [1.27, 5.94, 38.84], [4.52, 4.92, 38.24], [3.2, 6.78, 37.28], [3.56, 2.66, 36.32], [1.74, 5.23, 35.72], [4.38, 5.08, 35.58], [2.86, 3.61, 33.98], [-1.22, 13.04, 33.81], [3.85, 6.01, 33.17], [2.4, 7.84, 32.28], [2.74, 3.73, 31.35], [1.02, 6.38, 30.55], [3.54, 5.99, 30.59], [-5.63, 8.52, 43.75], [0.36, 10.81, 43.85], [-3.13, 4.99, 43.39], [-4.44, 6.84, 42.31], [-5.78, 8.74, 41.29], [0.85, 10.11, 40.79], [-3.27, 5.19, 40.61], [2.01, 8.48, 38.97], [-0.42, 11.91, 38.84], [-3.93, 6.11, 38.24], [-5.25, 7.97, 37.28], [1.87, 8.64, 36.32], [0.05, 11.21, 35.72], [-4.07, 6.27, 35.58], [1.19, 9.54, 33.97], [-2.91, 4.66, 33.84], [-4.76, 7.29, 33.32], [-6.1, 9.24, 32.26], [1.21, 9.84, 31.31], [-0.74, 12.23, 30.82], [-4.94, 7.5, 30.84], [-0.56, 4.94, 43.75], [-1.33, 2.45, 43.85], [1.94, 1.4, 43.39], [0.63, 3.25, 42.31], [-0.71, 5.15, 41.29], [-0.84, 1.75, 40.79], [1.8, 1.61, 40.61], [-6.44, 9.68, 38.97], [-2.11, 3.55, 38.84], [1.14, 2.53, 38.24], [-0.18, 4.39, 37.28], [0.18, 0.27, 36.32], [-1.64, 2.84, 35.72], [1.0, 2.69, 35.58], [-0.46, 1.22, 33.99], [-4.6, 10.65, 33.83], [0.26, 3.53, 33.07], [-0.98, 5.5, 32.13], [-0.54, 1.23, 30.58], [-2.57, 4.0, 30.83], [0.09, 3.84, 30.32], [-2.25, 10.91, 43.75], [-3.02, 8.42, 43.85], [0.25, 7.38, 43.39], [-1.06, 9.23, 42.31], [-2.4, 11.13, 41.29], [-2.53, 7.72, 40.79], [0.11, 7.58, 40.61], [-1.37, 6.09, 38.97], [-3.8, 9.52, 38.84], [-0.55, 8.5, 38.24], [-1.87, 10.36, 37.28], [-1.51, 6.25, 36.32], [-3.33, 8.82, 35.72], [-0.69, 8.66, 35.58], [-2.15, 7.16, 33.95], [0.47, 6.98, 33.75], [-1.33, 9.51, 33.15], [-2.64, 11.46, 32.32], [-2.41, 7.26, 31.13], [-3.99, 10.01, 30.79], [-1.19, 9.75, 30.51]], "relaxed_positions_A": [[-1.69, 6.9, 7.08], [-3.38, 5.9, 6.55], [-3.38, 9.56, 8.37], [-1.69, 8.39, 8.39], [-1.69, 7.16, 10.09], [-3.38, 5.97, 10.08], [-3.38, 4.78, 11.77], [-1.69, 8.37, 11.77], [-1.69, 7.17, 13.46], [-3.38, 5.98, 13.46], [-3.38, 4.78, 15.15], [-1.69, 8.37, 15.15], [-1.69, 7.17, 16.84], [-3.38, 5.98, 16.84], [-3.38, 9.56, 18.53], [-1.69, 8.37, 18.53], [-1.69, 7.17, 20.22], [-3.38, 5.98, 20.22], [-3.38, 4.78, 21.91], [-1.69, 8.37, 21.91], [-1.69, 7.17, 23.6], [-3.38, 5.98, 23.6], [-3.38, 4.79, 25.3], [-1.7, 8.36, 25.3], [-1.71, 7.12, 26.97], [-3.41, 5.95, 27.05], [3.4, 9.38, 28.63], [-1.76, 8.35, 28.66], [-1.69, 11.68, 7.08], [-3.38, 10.68, 6.55], [3.38, 4.78, 8.37], [5.07, 3.61, 8.39], [-1.69, 11.94, 10.09], [-3.38, 10.75, 10.08], [-3.38, 9.56, 11.77], [-1.69, 13.15, 11.77], [-1.69, 11.95, 13.46], [-3.38, 10.76, 13.46], [-3.38, 9.56, 15.15], [5.07, 3.59, 15.15], [-1.69, 11.95, 16.84], [-3.38, 10.76, 16.84], [3.38, 4.78, 18.53], [5.07, 3.59, 18.53], [-1.69, 11.95, 20.22], [-3.38, 10.76, 20.22], [-3.38, 9.56, 21.91], [5.07, 3.59, 21.91], [-1.69, 11.95, 23.6], [-3.38, 10.76, 23.6], [-3.38, 9.56, 25.29], [-1.68, 13.14, 25.28], [-1.69, 11.95, 26.96], [-3.38, 10.77, 26.98], [-3.44, 9.55, 28.59], [5.1, 3.66, 28.57], [1.69, 2.12, 7.08], [-0.0, 1.12, 6.55], [-0.0, 4.78, 8.37], [1.69, 3.61, 8.39], [1.69, 2.38, 10.09], [0.0, 1.19, 10.08], [0.0, 0.0, 11.77], [1.69, 3.59, 11.77], [1.69, 2.39, 13.46], [0.0, 1.2, 13.46], [0.0, 0.0, 15.15], [1.69, 3.59, 15.15], [1.69, 2.39, 16.84], [0.0, 1.2, 16.84], [0.0, 4.78, 18.53], [1.69, 3.59, 18.53], [1.69, 2.39, 20.22], [0.0, 1.2, 20.22], [0.0, 0.0, 21.91], [1.69, 3.59, 21.91], [1.69, 2.39, 23.6], [0.0, 1.2, 23.6], [-6.74, 9.53, 25.25], [1.7, 3.6, 25.28], [1.7, 2.38, 26.94], [0.04, 1.18, 26.91], [0.0, 0.04, 28.56], [1.73, 3.6, 28.61], [1.69, 6.9, 7.08], [-0.0, 5.9, 6.55], [-0.0, 9.56, 8.37], [1.69, 8.39, 8.39], [1.69, 7.16, 10.09], [0.0, 5.97, 10.08], [0.0, 4.78, 11.77], [1.69, 8.37, 11.77], [1.69, 7.17, 13.46], [0.0, 5.98, 13.46], [0.0, 4.78, 15.15], [1.69, 8.37, 15.15], [1.69, 7.17, 16.84], [0.0, 5.98, 16.84], [0.0, 9.56, 18.53], [1.69, 8.37, 18.53], [1.69, 7.17, 20.22], [0.0, 5.98, 20.22], [0.0, 4.78, 21.91], [1.69, 8.37, 21.91], [1.69, 7.17, 23.6], [0.0, 5.98, 23.6], [-0.0, 4.78, 25.28], [1.69, 8.38, 25.26], [1.69, 7.17, 26.9], [0.02, 6.01, 26.94], [0.1, 4.81, 28.54], [1.62, 8.29, 28.59], [1.69, 11.68, 7.08], [-0.0, 10.68, 6.55], [-0.0, 14.34, 8.37], [-5.07, 8.39, 8.39], [1.69, 11.94, 10.09], [0.0, 10.75, 10.08], [0.0, 9.56, 11.77], [-5.07, 8.37, 11.77], [-5.07, 7.17, 13.46], [0.0, 10.76, 13.46], [0.0, 9.56, 15.15], [-5.07, 8.37, 15.15], [1.69, 11.95, 16.84], [0.0, 10.76, 16.84], [0.0, 14.34, 18.53], [-5.07, 8.37, 18.53], [-5.07, 7.17, 20.22], [0.0, 10.76, 20.22], [0.0, 9.56, 21.91], [-5.07, 8.37, 21.91], [-5.07, 7.17, 23.6], [0.0, 10.76, 23.6], [-0.01, 9.56, 25.31], [-5.06, 8.34, 25.29], [1.67, 11.93, 26.99], [-0.02, 10.75, 27.04], [-0.07, 9.51, 28.72], [-5.12, 8.34, 28.67], [5.07, 6.9, 7.08], [3.38, 5.9, 6.55], [3.38, 9.56, 8.37], [-1.69, 3.61, 8.39], [5.07, 7.16, 10.09], [3.38, 5.97, 10.08], [3.38, 4.78, 11.77], [-1.69, 3.59, 11.77], [-1.69, 2.39, 13.46], [3.38, 5.98, 13.46], [3.38, 4.78, 15.15], [-1.69, 3.59, 15.15], [5.07, 7.17, 16.84], [3.38, 5.98, 16.84], [3.38, 9.56, 18.53], [-1.69, 3.59, 18.53], [-1.69, 2.39, 20.22], [3.38, 5.98, 20.22], [3.38, 4.78, 21.91], [-1.69, 3.59, 21.91], [5.07, 7.17, 23.6], [3.38, 5.98, 23.6], [3.39, 4.78, 25.3], [-1.69, 3.59, 25.27], [5.12, 7.09, 26.88], [3.39, 5.98, 27.02], [3.42, 4.87, 28.83], [-1.56, 3.6, 28.44], [2.79, 7.36, 43.8], [2.02, 4.87, 43.9], [5.29, 3.83, 43.45], [3.98, 5.67, 42.36], [2.64, 7.58, 41.34], [2.51, 4.17, 40.84], [5.15, 4.03, 40.66], [-3.09, 12.1, 39.03], [1.24, 5.97, 38.89], [4.49, 4.95, 38.29], [3.17, 6.81, 37.33], [3.53, 2.7, 36.37], [1.71, 5.26, 35.77], [4.36, 5.11, 35.64], [2.86, 3.65, 34.0], [-1.23, 13.06, 33.88], [3.86, 6.05, 33.17], [2.36, 7.88, 32.28], [2.71, 3.76, 31.38], [0.96, 6.35, 30.54], [3.5, 6.01, 30.56], [-5.66, 8.56, 43.8], [0.33, 10.84, 43.9], [-3.16, 5.02, 43.45], [-4.47, 6.87, 42.36], [-5.81, 8.77, 41.34], [0.82, 10.14, 40.84], [-3.3, 5.22, 40.66], [1.98, 8.51, 39.03], [-0.45, 11.94, 38.89], [-3.96, 6.15, 38.29], [-5.28, 8.01, 37.33], [1.84, 8.67, 36.37], [0.02, 11.24, 35.77], [-4.09, 6.3, 35.64], [1.18, 9.54, 34.0], [-2.93, 4.67, 33.91], [-4.78, 7.3, 33.35], [-6.13, 9.29, 32.3], [1.12, 9.88, 31.33], [-0.75, 12.28, 30.86], [-4.95, 7.54, 30.88], [-0.59, 4.97, 43.8], [-1.36, 2.48, 43.9], [1.91, 1.44, 43.45], [0.6, 3.28, 42.36], [-0.74, 5.19, 41.34], [-0.87, 1.78, 40.84], [1.77, 1.64, 40.66], [-6.47, 9.71, 39.03], [-2.14, 3.58, 38.89], [1.11, 2.56, 38.29], [-0.21, 4.42, 37.33], [0.15, 0.3, 36.37], [-1.67, 2.87, 35.77], [0.98, 2.72, 35.64], [-0.47, 1.22, 34.05], [-4.61, 10.67, 33.89], [0.24, 3.52, 33.1], [-0.98, 5.54, 32.22], [-0.62, 1.25, 30.55], [-2.67, 4.22, 30.85], [0.03, 3.81, 30.38], [-2.28, 10.95, 43.8], [-3.05, 8.45, 43.9], [0.22, 7.41, 43.45], [-1.09, 9.26, 42.36], [-2.43, 11.16, 41.34], [-2.56, 7.75, 40.84], [0.08, 7.61, 40.66], [-1.4, 6.12, 39.03], [-3.83, 9.55, 38.89], [-0.58, 8.54, 38.29], [-1.9, 10.4, 37.33], [-1.54, 6.28, 36.37], [-3.36, 8.85, 35.77], [-0.71, 8.69, 35.64], [-2.15, 7.17, 34.0], [0.47, 6.99, 33.82], [-1.35, 9.53, 33.21], [-2.65, 11.49, 32.35], [-2.42, 7.32, 31.21], [-4.04, 10.07, 30.82], [-1.29, 9.81, 30.53]], "largest_force_eV_per_A": 0.053}, "notes_on_the_results": {"warnings": ["Alone, the slab of BAs has states deep in its gap, as a face that isn't fully reconstructed does. Its bare levels, the dipole and the work may therefore be far from a real surface's, and so may the line-up where the crystals hardly bond."]}, "run_times": ["structure search with the learned potential PET-MAD and D3 (252 atoms): 519 s on 16 vCPUs (Intel Xeon).", "r²SCAN+rVV10 potentials and edges of a bulk crystal in our DFT code (2 atoms): 4 s on 16 vCPUs (AMD EPYC).", "HSE06 band edges of a bulk crystal in our DFT code (2 atoms): 8 s on 16 vCPUs (Intel Xeon).", "r²SCAN+rVV10 relaxation of a slab in our DFT code, 3 runs (84 to 252 atoms): 150 to 801 s each on 16 vCPUs (AMD EPYC, Intel Xeon).", "r²SCAN+rVV10 single point of a slab in our DFT code (252 atoms): 510 s on 60 vCPUs (AMD EPYC).", "r²SCAN+rVV10 single point of a slab in our DFT code, 2 runs (84 to 168 atoms): 162 to 198 s each on 16 vCPUs (AMD EPYC)."]}